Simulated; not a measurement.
{"material": "Pbam PbZrO₃(011) on P-3m1 PtS₂(0001)", "family": "junctions of semiconductors and insulators", "design": {"substrate": "PtS2", "film": "PbZrO3", "fit": 1}, "method": "One abrupt interface between two stoichiometric slabs in vacuum, at 0 K, with the film strained to the substrate. Indices are on the axes of each space group's standard setting. Each crystal was relaxed beforehand in r²SCAN+rVV10 in VASP. The learned potential PET-MAD ranked its faces and endings, and with D3 chose the arrangement, and but for magnetic metals and some other magnets set the film's thinning and inner displacements and each slab's far face, which DFT holds as they are. r²SCAN+rVV10 in our DFT code (PAW, 480 eV, dipole correction) relaxed up to 6 Å on each side of the interface, and the same atoms of each slab alone, for up to three pairs of endings. The values are those of the pair with the highest work of separation less the cost of its two cuts, which is the potential's less what the bare slabs gain in DFT. Band edges are those of the unstrained bulk crystals in HSE06, plus any spin–orbit shift from r²SCAN in VASP, lined up by the atoms' potentials in each slab's middle, and followed to the interface along any field there.", "check_against_measurements": {"summary": "The valence offsets were compared with published measurements on 103 pairs, whatever face was measured, and the conduction offsets on 40, many of them derived from measured gaps. They were 0.91 and 0.93 eV off (root mean square). Half of the valence offsets were within 0.38 eV, but 19 missed by over 1 eV, and the worst by 3.9 eV. Sorted afterwards, those with a face that is said to be made neutral by a partly filled plane, or with a warning of a field, did no better than predicting no change, and those with a gap of over 6 eV were about 1.2 eV off. The work and the dipole are unchecked. About a fifth of the library was added after this comparison: most of its magnets, ordered alloys and semimetals, every crystal of over 24 atoms, and those with Pr, Nd or a noble gas.", "properties": {"valence offset": {"bar": "missed, with a mean error in a change of 0.92 eV, against a bar of 0.35 and 1.76 for predicting no change", "least_change_taken_as_resolved": "0.95 eV"}, "conduction offset": {"bar": "missed, with a mean error in a change of 0.70 eV, against a bar of 0.35 and 1.42 for predicting no change", "least_change_taken_as_resolved": "0.95 eV"}}}, "warnings": ["Only those faces of PbZrO₃ that have small cells were tried, so it may have one of lower energy.", "Nothing tests how far the two crystals would react in time, or whether this interface could be grown. Other faces, endings or oxygen contents can give very different values."], "caution": "Some of these results are doubtful; see the notes after them.", "substrate": {"formula": "PtS2", "space_group": "P-3m1", "lattice_lengths_A": [3.556, 3.556, 5.094], "face": "(0001)", "cells_in_the_ending": 1, "outer_planes_before_relaxing": "S, Pt at 1.2 Å, S at 2.5 Å", "on_the_relaxed_bare_face": "each element's outermost atom lies at a depth of 0.0 Å for S and 1.2 Å for Pt", "hse06_gap_eV": 1.2, "r2scan_rvv10_gap_without_spin_orbit_coupling_eV": 0.73, "spin_orbit_coupling_included": true, "bare_ionisation_energy_eV": 5.98, "bare_electron_affinity_eV": 4.78}, "film": {"formula": "PbZrO3", "space_group": "Pbam", "lattice_lengths_A": [5.88, 11.804, 8.193], "face": "(011)", "cells_in_the_ending": 1, "outer_planes_before_relaxing": "O, O at 0.4 Å, Pb₂Zr₂O at 1.1 Å, O at 1.4 Å (the cut goes through a plane of O₂, and leaves it partly filled, with O)", "on_the_relaxed_bare_face": "each element's outermost atom lies at a depth of 0.0 Å for O, 0.8 Å for Pb and 1.5 Å for Zr", "note": "The lattice lengths are the unstrained crystal's, and the bare levels the strained film's.", "hse06_gap_eV": 3.53, "r2scan_rvv10_gap_without_spin_orbit_coupling_eV": 3.12, "spin_orbit_coupling_included": true, "bare_ionisation_energy_eV": 6.77, "bare_electron_affinity_eV": 3.24}, "fit": "1 cell of PbZrO₃(011) on 8 of PtS₂(0001), with [100] along [1-100], in 87.6 Å² and 240 atoms; the film is strained by +4.7% and −1.0% in the plane and −0.8% along its normal", "values": {"valence_offset_eV": -1.1, "conduction_offset_eV": 1.23, "work_of_separation_J_per_m2": 0.32, "shortest_distance_across_A": 2.55, "interface_dipole_eV": -0.31, "alignment": "straddling (type I), with the lower conduction edge in PtS₂ and the higher valence edge in PtS₂"}, "standard_errors": {}, "definitions": {"valence_offset_eV": "The film's valence edge less the substrate's.", "conduction_offset_eV": "The film's conduction edge less the substrate's.", "work_of_separation_J_per_m2": "The energy to part the interface into two relaxed slabs, with the film still strained.", "shortest_distance_across_A": "The shortest distance between an atom of the substrate and one of the film.", "interface_dipole_eV": "How far joining raises the film's levels against the substrate's, from where a common vacuum level puts them."}, "search": ["the learned potential PET-MAD, with D3's dispersion, relaxed 32 placings, and has a work of separation of 0.35 J/m² for this one", "PtS₂ ends, before relaxing and in one cell of its face, in S, Pt at 1.2 Å, S at 2.5 Å", "PbZrO₃ ends, before relaxing and in one cell of its face, in O, O at 0.4 Å, Pb₂Zr₂O at 1.1 Å, O at 1.4 Å (the cut goes through a plane of O₂, and leaves it partly filled, with O)"], "other_endings": [], "bonding": "shortest distance across 2.55 Å (O–S, the film's atom first); contacts within 1.17 times their covalent radii and 0.7 Å of both atoms' shortest: none", "structure": {"cell_A": [[0.0, 6.159, 0.0], [-14.224, 0.0, 0.0], [0.0, 0.0, 60.48]], "symbols": "S Pt S S Pt S S Pt S S Pt S S Pt S S Pt S S Pt S S Pt S S Pt S S Pt S S Pt S S Pt S S Pt S S Pt S S Pt S S Pt S S Pt S S Pt S S Pt S S Pt S S Pt S S Pt S S Pt S S Pt S S Pt S S Pt S S Pt S S Pt S S Pt S S Pt S S Pt S S Pt S S Pt S S Pt S S Pt S S Pt S S Pt S S Pt S S Pt S S Pt S O O O Pb Zr Zr Pb O O O O O O Pb Zr Zr Pb O O O O O O Pb Zr Zr Pb O O O O O O Pb Zr Zr Pb O O O O O O Pb Zr Zr Pb O O O O O O Pb Zr Zr Pb O O O O O O Pb Zr Zr Pb O O O O O O Pb Zr Zr Pb O O O O O O Pb Zr Zr Pb O O O O O O Pb Zr Zr Pb O O O O O O Pb Zr Zr Pb O O O O O O Pb Zr Zr Pb O O O", "substrate_atoms": 120, "positions_from_the_learned_potential_A": [[-8.89, 1.02, 7.7], [-10.67, 6.15, 8.94], [-10.67, 2.05, 10.15], [-8.89, 1.03, 12.79], [-10.67, -0.0, 14.01], [-10.67, 2.05, 15.24], [-8.89, 1.03, 17.88], [-10.67, -0.0, 19.11], [-10.67, 2.05, 20.33], [-8.89, 1.03, 22.97], [-10.67, -0.0, 24.2], [-10.67, 2.05, 25.42], [-8.9, 1.03, 28.15], [-10.68, 0.01, 29.39], [-10.68, 2.09, 30.66], [-10.67, 4.1, 7.7], [-12.45, 3.07, 8.94], [-12.45, 5.13, 10.15], [-10.67, 4.11, 12.79], [-12.45, 3.08, 14.01], [-12.45, 5.13, 15.24], [-10.67, 4.11, 17.88], [-12.45, 3.08, 19.11], [-12.45, 5.13, 20.33], [-10.67, 4.11, 22.97], [-12.45, 3.08, 24.2], [-12.45, 5.13, 25.42], [-10.68, 4.13, 28.15], [-12.45, 3.09, 29.36], [-12.47, 5.14, 30.61], [-5.34, 1.02, 7.7], [-7.12, 6.15, 8.94], [-7.12, 2.05, 10.15], [-5.33, 1.03, 12.79], [-7.11, -0.0, 14.01], [-7.11, 2.05, 15.24], [-5.33, 1.03, 17.88], [-7.11, -0.0, 19.11], [-7.11, 2.05, 20.33], [-5.33, 1.03, 22.97], [-7.11, -0.0, 24.2], [-7.11, 2.05, 25.42], [-5.31, 1.0, 28.1], [-7.11, 6.15, 29.33], [-7.08, 2.06, 30.56], [-7.12, 4.1, 7.7], [-8.89, 3.07, 8.94], [-8.89, 5.13, 10.15], [-7.11, 4.11, 12.79], [-8.89, 3.08, 14.01], [-8.89, 5.13, 15.24], [-7.11, 4.11, 17.88], [-8.89, 3.08, 19.11], [-8.89, 5.13, 20.33], [-7.11, 4.11, 22.97], [-8.89, 3.08, 24.2], [-8.89, 5.13, 25.42], [-7.14, 4.11, 28.09], [-8.89, 3.09, 29.35], [-8.86, 5.16, 30.49], [-1.78, 1.02, 7.7], [-3.56, 6.15, 8.94], [-3.56, 2.05, 10.15], [-1.78, 1.03, 12.79], [-3.56, -0.0, 14.01], [-3.56, 2.05, 15.24], [-1.78, 1.03, 17.88], [-3.56, -0.0, 19.11], [-3.56, 2.05, 20.33], [-1.78, 1.03, 22.97], [-3.56, -0.0, 24.2], [-3.56, 2.05, 25.42], [-1.8, 1.0, 28.12], [-3.55, 6.12, 29.39], [-3.58, 2.09, 30.44], [-3.56, 4.1, 7.7], [-5.34, 3.07, 8.94], [-5.34, 5.13, 10.15], [-3.56, 4.11, 12.79], [-5.33, 3.08, 14.01], [-5.33, 5.13, 15.24], [-3.56, 4.11, 17.88], [-5.33, 3.08, 19.11], [-5.33, 5.13, 20.33], [-3.56, 4.11, 22.97], [-5.33, 3.08, 24.2], [-5.33, 5.13, 25.42], [-3.55, 4.12, 28.08], [-5.35, 3.07, 29.29], [-5.33, 5.05, 30.64], [-12.45, 1.02, 7.7], [-0.0, 6.15, 8.94], [-0.0, 2.05, 10.15], [-12.45, 1.03, 12.79], [0.0, 0.0, 14.01], [-0.0, 2.05, 15.24], [-12.45, 1.03, 17.88], [0.0, 0.0, 19.11], [-0.0, 2.05, 20.33], [-12.45, 1.03, 22.97], [0.0, 0.0, 24.2], [-0.0, 2.05, 25.42], [-12.45, 1.03, 28.15], [-0.01, 6.15, 29.36], [-0.02, 2.06, 30.55], [-0.0, 4.1, 7.7], [-1.78, 3.07, 8.94], [-1.78, 5.13, 10.15], [-0.0, 4.11, 12.79], [-1.78, 3.08, 14.01], [-1.78, 5.13, 15.24], [-0.0, 4.11, 17.88], [-1.78, 3.08, 19.11], [-1.78, 5.13, 20.33], [-0.0, 4.11, 22.97], [-1.78, 3.08, 24.2], [-1.78, 5.13, 25.42], [-14.2, 4.11, 28.12], [-1.77, 3.09, 29.32], [-1.77, 5.09, 30.6], [-10.56, 0.91, 52.78], [-3.72, 6.0, 52.45], [-5.83, 3.7, 51.37], [-12.66, 1.01, 52.0], [-2.33, 0.35, 51.2], [-9.53, 0.49, 51.22], [-5.81, 5.86, 51.9], [-12.77, 3.06, 51.16], [-1.28, 2.04, 51.1], [-1.17, 5.02, 50.7], [-8.42, 1.96, 50.53], [-8.61, 4.92, 50.78], [-11.18, 0.32, 50.1], [-4.01, 3.29, 49.9], [-0.21, 3.4, 49.98], [-7.3, 3.51, 49.95], [-11.09, 3.73, 49.72], [-3.57, 0.83, 49.71], [-6.16, 5.41, 49.29], [-5.83, 2.33, 48.91], [-13.5, 1.71, 48.78], [-13.07, 4.71, 48.8], [-1.55, 3.17, 48.31], [-8.36, 6.13, 48.05], [-12.03, 0.46, 48.16], [-4.91, 0.39, 48.18], [-1.28, 0.82, 48.02], [-8.2, 3.77, 48.01], [-10.63, 5.11, 47.52], [-10.79, 2.03, 47.54], [-3.85, 4.99, 47.33], [-3.89, 1.93, 46.99], [-6.37, 0.6, 46.71], [-13.29, 3.88, 46.56], [-9.68, 3.42, 46.54], [-2.56, 3.59, 46.53], [-6.08, 3.1, 46.53], [-12.97, 0.12, 46.35], [-1.3, 1.79, 45.92], [-1.12, 4.87, 45.8], [-8.67, 5.23, 45.56], [-8.5, 2.15, 45.43], [-11.06, 3.82, 45.02], [-3.7, 0.84, 44.83], [-7.23, 0.35, 44.83], [-0.12, 0.52, 44.82], [-10.72, 0.06, 44.8], [-3.42, 3.33, 44.65], [-5.86, 1.97, 44.29], [-5.97, 5.05, 44.13], [-13.26, 1.97, 43.88], [-13.36, 5.05, 43.73], [-1.59, 0.23, 43.38], [-8.46, 3.14, 43.23], [-4.87, 3.6, 43.19], [-11.99, 3.42, 43.19], [-1.31, 3.92, 43.17], [-8.16, 0.75, 43.0], [-10.73, 5.23, 42.59], [-10.55, 2.16, 42.45], [-3.87, 1.78, 42.24], [-3.69, 4.87, 42.1], [-6.25, 3.18, 41.68], [-13.09, 0.02, 41.51], [-2.42, 0.52, 41.49], [-9.54, 0.34, 41.49], [-5.95, 0.79, 41.46], [-12.84, 3.71, 41.31], [-1.06, 5.05, 40.95], [-1.17, 1.98, 40.81], [-8.45, 5.05, 40.55], [-8.56, 1.98, 40.4], [-11.0, 0.6, 40.03], [-3.69, 3.88, 39.88], [-0.08, 3.42, 39.86], [-7.19, 3.59, 39.85], [-10.7, 3.1, 39.86], [-3.37, 0.12, 39.67], [-5.93, 1.79, 39.25], [-5.75, 4.87, 39.13], [-13.29, 5.23, 38.88], [-13.13, 2.15, 38.75], [-1.46, 3.82, 38.34], [-8.33, 0.84, 38.15], [-11.85, 0.35, 38.15], [-4.74, 0.52, 38.14], [-1.12, 0.06, 38.13], [-8.05, 3.38, 37.98], [-10.51, 1.98, 37.67], [-10.63, 5.05, 37.38], [-3.64, 1.95, 37.15], [-3.78, 5.03, 37.12], [-6.2, 0.2, 36.69], [-13.12, 3.1, 36.61], [-9.56, 3.52, 36.5], [-2.44, 3.51, 36.54], [-6.08, 4.01, 36.62], [-12.95, 0.74, 36.4], [-1.31, 5.35, 35.88], [-1.02, 2.3, 35.67], [-8.46, 1.76, 35.73], [-8.38, 4.86, 35.44], [-10.94, 3.07, 35.01], [-3.2, 0.26, 34.93], [-7.01, 0.65, 34.78], [-14.09, 0.34, 34.72], [-10.23, 0.4, 34.59], [-3.33, 3.74, 34.54], [-5.76, 5.21, 34.03], [-5.85, 2.18, 34.14], [-13.21, 4.83, 34.02], [-13.12, 1.84, 33.64], [-1.46, 0.68, 33.5], [-8.29, 4.21, 33.07], [-4.86, 3.62, 33.33], [-11.92, 3.53, 33.35], [-1.14, 2.89, 33.25], [-8.31, 0.34, 33.31], [-10.42, 4.69, 32.89], [-3.66, 2.38, 31.98]], "relaxed_positions_A": [[-8.89, 1.02, 7.7], [-10.67, 6.15, 8.94], [-10.67, 2.05, 10.15], [-8.89, 1.03, 12.79], [-10.67, 0.0, 14.01], [-10.67, 2.05, 15.24], [-8.89, 1.03, 17.88], [-10.67, 0.0, 19.11], [-10.67, 2.05, 20.33], [-8.89, 1.03, 22.97], [-10.67, 0.0, 24.2], [-10.67, 2.05, 25.42], [-8.94, 0.99, 28.02], [-10.69, -0.05, 29.28], [-10.68, 2.0, 30.51], [-10.67, 4.1, 7.7], [-12.45, 3.07, 8.94], [-12.45, 5.13, 10.15], [-10.67, 4.11, 12.79], [-12.45, 3.08, 14.01], [-12.45, 5.13, 15.24], [-10.67, 4.11, 17.88], [-12.45, 3.08, 19.11], [-12.45, 5.13, 20.33], [-10.67, 4.11, 22.97], [-12.45, 3.08, 24.2], [-12.45, 5.13, 25.42], [-10.69, 4.06, 28.06], [-12.46, 3.03, 29.28], [-12.5, 5.09, 30.51], [-5.34, 1.02, 7.7], [-7.12, 6.15, 8.94], [-7.12, 2.05, 10.15], [-5.33, 1.03, 12.79], [-7.11, 0.0, 14.01], [-7.11, 2.05, 15.24], [-5.33, 1.03, 17.88], [-7.11, 0.0, 19.11], [-7.11, 2.05, 20.33], [-5.33, 1.03, 22.97], [-7.11, 0.0, 24.2], [-7.11, 2.05, 25.42], [-5.33, 0.97, 27.98], [-7.12, 6.1, 29.18], [-7.11, 1.98, 30.46], [-7.12, 4.1, 7.7], [-8.89, 3.07, 8.94], [-8.89, 5.13, 10.15], [-7.11, 4.11, 12.79], [-8.89, 3.08, 14.01], [-8.89, 5.13, 15.24], [-7.11, 4.11, 17.88], [-8.89, 3.08, 19.11], [-8.89, 5.13, 20.33], [-7.11, 4.11, 22.97], [-8.89, 3.08, 24.2], [-8.89, 5.13, 25.42], [-7.13, 4.04, 28.0], [-8.9, 3.03, 29.25], [-8.85, 5.11, 30.42], [-1.78, 1.02, 7.7], [-3.56, 6.15, 8.94], [-3.56, 2.05, 10.15], [-1.78, 1.03, 12.79], [-3.56, 0.0, 14.01], [-3.56, 2.05, 15.24], [-1.78, 1.03, 17.88], [-3.56, 0.0, 19.11], [-3.56, 2.05, 20.33], [-1.78, 1.03, 22.97], [-3.56, 0.0, 24.2], [-3.56, 2.05, 25.42], [-1.8, 0.96, 28.0], [-3.57, 6.08, 29.18], [-3.58, 1.92, 30.43], [-3.56, 4.1, 7.7], [-5.34, 3.07, 8.94], [-5.34, 5.13, 10.15], [-3.56, 4.11, 12.79], [-5.33, 3.08, 14.01], [-5.33, 5.13, 15.24], [-3.56, 4.11, 17.88], [-5.33, 3.08, 19.11], [-5.33, 5.13, 20.33], [-3.56, 4.11, 22.97], [-5.33, 3.08, 24.2], [-5.33, 5.13, 25.42], [-3.56, 3.99, 27.98], [-5.34, 3.0, 29.21], [-5.37, 5.07, 30.43], [-12.45, 1.02, 7.7], [-0.0, 6.15, 8.94], [-0.0, 2.05, 10.15], [-12.45, 1.03, 12.79], [0.0, 0.0, 14.01], [0.0, 2.05, 15.24], [-12.45, 1.03, 17.88], [0.0, 0.0, 19.11], [0.0, 2.05, 20.33], [-12.45, 1.03, 22.97], [0.0, 0.0, 24.2], [0.0, 2.05, 25.42], [-12.44, 0.99, 28.05], [-0.02, 6.1, 29.23], [-0.03, 1.99, 30.49], [-0.0, 4.1, 7.7], [-1.78, 3.07, 8.94], [-1.78, 5.13, 10.15], [0.0, 4.11, 12.79], [-1.78, 3.08, 14.01], [-1.78, 5.13, 15.24], [0.0, 4.11, 17.88], [-1.78, 3.08, 19.11], [-1.78, 5.13, 20.33], [0.0, 4.11, 22.97], [-1.78, 3.08, 24.2], [-1.78, 5.13, 25.42], [-14.23, 4.05, 28.03], [-1.79, 3.0, 29.22], [-1.79, 5.08, 30.43], [-10.53, 1.26, 53.03], [-3.68, 6.35, 52.7], [-5.8, 4.05, 51.62], [-12.62, 1.36, 52.25], [-2.29, 0.7, 51.45], [-9.49, 0.84, 51.47], [-5.78, 6.21, 52.15], [-12.74, 3.41, 51.41], [-1.25, 2.39, 51.35], [-1.13, 5.37, 50.95], [-8.38, 2.31, 50.78], [-8.57, 5.27, 51.03], [-11.15, 0.67, 50.35], [-3.97, 3.64, 50.15], [-0.17, 3.75, 50.23], [-7.26, 3.86, 50.2], [-11.05, 4.08, 49.97], [-3.54, 1.18, 49.96], [-6.12, 5.76, 49.54], [-5.79, 2.68, 49.16], [-13.46, 2.06, 49.03], [-13.04, 5.06, 49.05], [-1.51, 3.52, 48.56], [-8.33, 6.48, 48.3], [-11.99, 0.81, 48.41], [-4.87, 0.74, 48.43], [-1.25, 1.17, 48.27], [-8.17, 4.12, 48.26], [-10.59, 5.46, 47.77], [-10.75, 2.38, 47.79], [-3.81, 5.34, 47.58], [-3.86, 2.28, 47.24], [-6.34, 0.95, 46.96], [-13.25, 4.23, 46.81], [-9.64, 3.77, 46.79], [-2.53, 3.94, 46.78], [-6.04, 3.45, 46.78], [-12.93, 0.47, 46.6], [-1.27, 2.14, 46.17], [-1.09, 5.22, 46.05], [-8.63, 5.58, 45.8], [-8.47, 2.5, 45.68], [-11.02, 4.17, 45.27], [-3.67, 1.19, 45.08], [-7.19, 0.7, 45.08], [-0.08, 0.87, 45.07], [-10.68, 0.41, 45.05], [-3.39, 3.68, 44.9], [-5.83, 2.32, 44.54], [-5.93, 5.4, 44.38], [-13.22, 2.32, 44.13], [-13.33, 5.4, 43.98], [-1.55, 0.58, 43.63], [-8.42, 3.49, 43.48], [-4.84, 3.95, 43.44], [-11.96, 3.77, 43.44], [-1.28, 4.27, 43.42], [-8.13, 1.1, 43.25], [-10.7, 5.58, 42.84], [-10.52, 2.51, 42.7], [-3.83, 2.13, 42.49], [-3.65, 5.22, 42.35], [-6.22, 3.53, 41.93], [-13.06, 0.37, 41.76], [-2.39, 0.87, 41.74], [-9.51, 0.69, 41.74], [-5.91, 1.14, 41.71], [-12.8, 4.06, 41.56], [-1.02, 5.4, 41.2], [-1.13, 2.33, 41.06], [-8.41, 5.4, 40.8], [-8.52, 2.33, 40.65], [-10.96, 0.95, 40.28], [-3.65, 4.23, 40.13], [-0.04, 3.77, 40.11], [-7.15, 3.94, 40.1], [-10.67, 3.45, 40.11], [-3.33, 0.47, 39.92], [-5.89, 2.14, 39.5], [-5.71, 5.22, 39.38], [-13.26, 5.58, 39.13], [-13.09, 2.5, 39.0], [-1.42, 4.17, 38.59], [-8.29, 1.19, 38.4], [-11.82, 0.7, 38.4], [-4.71, 0.87, 38.39], [-1.08, 0.41, 38.38], [-7.99, 3.69, 38.23], [-10.46, 2.34, 37.92], [-10.54, 5.44, 37.63], [-3.56, 2.22, 37.39], [-3.76, 5.33, 37.41], [-6.16, 0.54, 36.9], [-13.09, 3.46, 36.89], [-9.48, 3.9, 36.77], [-2.36, 3.83, 36.79], [-5.99, 4.36, 36.85], [-12.85, 1.1, 36.63], [-1.29, 5.71, 36.12], [-0.9, 2.61, 36.06], [-8.48, 2.04, 35.96], [-8.29, 5.13, 35.69], [-10.85, 3.46, 35.27], [-3.25, 0.62, 35.23], [-7.02, 0.87, 34.94], [-14.13, 0.82, 34.94], [-10.26, 0.92, 35.03], [-3.28, 3.9, 34.91], [-5.74, 5.51, 34.27], [-5.84, 2.31, 34.21], [-13.18, 5.35, 34.23], [-13.03, 2.18, 33.82], [-1.55, 1.21, 33.77], [-8.39, 4.46, 33.25], [-4.8, 3.88, 33.62], [-12.0, 3.88, 33.69], [-1.47, 3.4, 33.26], [-8.44, 0.54, 33.55], [-10.48, 4.36, 32.6], [-3.51, 3.75, 32.2]], "largest_force_eV_per_A": 0.092}, "notes_on_the_results": {"warnings": ["In the slab of PbZrO₃, the elements' potentials have shifted from the bulk's by amounts that differ by 0.25 eV, and their mean places its edges.", "PbZrO₃'s bare levels, and so the dipole, are those of its partly filled plane, and may be far from a real surface's. So may the line-up, where the crystals hardly bond.", "The joined cell has rearranged, moving an atom of O in PbZrO₃ by 1.3 Å, and another search could end elsewhere.", "Relaxation hadn't settled in the joined cell (0.09 eV/Å)."]}, "run_times": ["structure search with the learned potential PET-MAD and D3 (240 atoms): 1,092 s on 16 vCPUs (AMD EPYC).", "r²SCAN+rVV10 potentials and edges of a bulk crystal in our DFT code, 2 runs (3 to 40 atoms): 4 to 16 s each on 16 vCPUs (AMD EPYC, Intel Xeon).", "HSE06 band edges of a bulk crystal in our DFT code (3 atoms): 6 s on 16 vCPUs (Intel Xeon).", "HSE06 band edges of a bulk crystal in our DFT code (40 atoms): 50 s on 60 vCPUs (AMD EPYC).", "r²SCAN+rVV10 relaxation of a slab in our DFT code, 5 runs (120 to 240 atoms): 65 to 4,304 s each on 16 vCPUs (Intel Xeon).", "r²SCAN+rVV10 single point of a slab in our DFT code, 3 runs (120 to 240 atoms): 94 to 1,119 s each on 16 vCPUs (AMD EPYC, Intel Xeon)."]}